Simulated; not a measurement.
{"formula": "Fr2HgSe", "space_group": "Fm-3m", "property": "band gap", "method": {"name": "HSE06, without phonons or spin–orbit coupling, but for the values that name the coupling", "program": "our DFT code", "known_error": "In our tests on 150 semiconductors to which it gave 1 to 4 eV, HSE06 missed the measured gap by 0.3 eV on average, and was up to about 1 eV too narrow in ionic ones."}, "notes": ["HSE06's band edges were sought on its k-mesh, at points where the ground state's bands lie at or near their edges, and where its own levels pointed to a narrower gap. So a place that symmetry doesn't fix is usually taken from those bands, and is only rough.", "The change that spin–orbit coupling makes to the gap is from HSE06 made self-consistent with it.", "In our tests on 16 gaps under 4 eV, HSE06 with the coupling was 0.2 eV narrower than measured on average, and it can be 1 eV narrower in an ionic crystal.", "Coordinates of k are in the reciprocal axes of the conventional cell.", "The remaining notes are on the crystal's structure and ground state.", "Nearly all the compounds of Fr from which the hull is built are copies of like elements' compounds, so a missing competing phase is likelier than usual."], "values": {"band_gap_eV": 2.26, "gap_type": "indirect", "valence_top_at": "W", "conduction_bottom_at": "near k = (0.5, 0, 0)", "least_direct_gap_eV": 2.49, "least_direct_gap_at": "near k = (0.5, 0, 0)", "band_gap_with_spin_orbit_eV": 2.14, "least_direct_gap_with_spin_orbit_eV": 2.25}, "structure": {"cell": {"a": 8.644}, "sites": [["Fr", "8c", 0.25, 0.25, 0.25], ["Hg", "4a", 0, 0, 0], ["Se", "4b", 0.5, 0.5, 0.5]], "relaxed_in": "r²SCAN+rVV10", "starting_structure": "a guess, made by putting other elements into another crystal's structure, with its cell estimated from like compounds, by learned potentials and a fit to DFT's volumes"}, "ground_state": {"method": "r²SCAN+rVV10", "program": "our DFT code", "energy_above_hull_meV_per_atom": 42, "band_gap_eV": 1.85, "band_gap_with_spin_orbit_eV": 1.71, "magnetic_order": "none"}, "repeats": [{"of": "relaxation and ground state", "report": ["VASP relaxed Fr₂HgSe again in r²SCAN+rVV10, from our DFT code's structure but with its own starting spins, with VASP's own PAW files and energies of the elements. Our DFT code's values are in brackets.", "It has space group Fm-3m, with a = 8.656 Å (8.644 Å).", "Formation energy: −0.885 eV per atom (−0.890).", "Volume: 40.54 Å³ per atom (40.37).", "Gap in HSE06: 2.27 eV (2.26).", "Gap in r²SCAN+rVV10: 1.85 eV (1.85).", "For the gap, VASP ran HSE06 on a coarse k-mesh. Its gap is corrected by the change in our DFT code's from that mesh to the ground state's, which is −0.03 eV."], "run_times": {"this_calculation": ["The learned potential PET-OMat, finite-difference Hessian to precondition DFT's relaxation, 2 runs (4 atoms): 13 to 14 s each on 4 vCPUs (AMD EPYC).", "Our DFT code, HSE06 single point with band energies (4 atoms, 16 k-points, bands at 2 k-points): 7 s on 16 vCPUs (Intel Xeon)."]}}], "run_times": {"this_property": ["Our DFT code, HSE06 single point with band energies, 2 runs (4 atoms): 6 s (3×3×3 k-mesh, bands at 3 k-points) and 14 s (4×4×4 k-mesh, bands at 2 k-points) on 16 vCPUs (Intel Xeon).", "Our DFT code, HSE06+SOC single point with band energies (4 atoms, 3×3×3 k-mesh, bands at 3 k-points): 4.3 min on 32 vCPUs (Intel Xeon).", "Together these used 2.4 vCPU-hours."]}}